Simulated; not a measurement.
{"series": "Core-level shifts of the host's atoms around a guest on a site of O next to Ti on a site of Hf in monoclinic HfO₂", "what_changes": "the guest and the charge, and with them at times the shape or the kind of site", "about": "These values are gathered from the members' own records, and the series may have further members that aren't given here. A pair of members is compared in the methods that have both. The methods disagree on it if two put it in opposite orders, each by more than any stated margin, and it's otherwise too close to tell if one is within that margin. Signs are counted likewise. A percentage is null where the mean size is within the margin. Agreement between methods doesn't show that they're right.", "quantities": [{"quantity": "the O 1s shift of any O that is bonded to H, or else of the defect's own O, or else of the one whose bonds it changes most, or if our count of bonds finds none, of the one within 5.5 Å that has the largest initial-state shift, against its own site in the perfect crystal (or, if it's on none, the mean of the sites), in eV", "methods_and_checks": ["Each is a ΔSCF shift in VASP, with a whole core hole, on r²SCAN's structure in a cell of 144 sites, and is positive for a higher binding energy. A small v is a vacancy. This method missed its lab check: r²SCAN's shifts of hosts' atoms were a mean 56% off those measured for the same bonds at surfaces, at interfaces and in films, mostly too large at charged defects and too small at neutral ones, and its shifts of guests were 89% off. That of Si–H in silicon had the wrong sign, and no metal's line was checked."], "members": [{"member": "C_O–Ti_Hf(+2)", "note": "The O is on or near a site of its own, 1.5 Å from the nearest part of the defect, and has 1 C at 1.50 Å, 2 Hf at 2.18 to 2.19 Å and 1 Ti at 2.32 Å. The empty site of O is of kind 2 of 2, which has 3 Hf at 2.04 to 2.14 Å in the perfect crystal.", "r²SCAN": 1.83, "HSE06": 1.89, "PBEsol": 1.79}, {"member": "N_O–Ti_Hf(+3)", "note": "The O is on or near a site of its own, 1.5 Å from the nearest part of the defect, and has 1 N at 1.46 Å, 1 Ti at 1.97 Å and 2 Hf at 2.40 to 2.75 Å. The empty site of O is of kind 2 of 2, which has 3 Hf at 2.04 to 2.14 Å in the perfect crystal.", "r²SCAN": 2.97, "HSE06": 3.07, "PBEsol": 2.86}, {"member": "S_O–Ti_Hf(+2)", "note": "The O is on or near a site of its own, 1.7 Å from the nearest part of the defect, and has 1 S at 1.68 Å, 1 Ti at 2.19 Å and 2 Hf at 2.22 to 2.26 Å. The empty site of O is of kind 2 of 2, which has 3 Hf at 2.04 to 2.14 Å in the perfect crystal.", "r²SCAN": 2.42, "HSE06": 2.49, "PBEsol": 2.29}], "agreement": {"margin": 0.1, "all methods": {"on_each_member's_sign": {"agree": 3, "disagree": 0}, "on_each_pair's_order": {"agree": 3, "disagree": 0}}, "HSE06 against r²SCAN": {"on_each_member's_sign": {"agree": 3, "disagree": 0}, "on_each_pair's_order": {"agree": 3, "disagree": 0}, "mean_difference": 0.0767, "mean_absolute_difference_as_percent_of_the_mean_size": 3.2, "mean_absolute_difference_in_changes_between_members_as_percent_of_their_mean_size": 3.5}, "PBEsol against r²SCAN": {"on_each_member's_sign": {"agree": 3, "disagree": 0}, "on_each_pair's_order": {"agree": 3, "disagree": 0}, "mean_difference": -0.0933, "mean_absolute_difference_as_percent_of_the_mean_size": 3.9, "mean_absolute_difference_in_changes_between_members_as_percent_of_their_mean_size": 7.9}}}, {"quantity": "the Hf 4f shift of the defect's own Hf, or else of the one whose bonds it changes most, or if our count of bonds finds none, of the one within 5.5 Å that has the largest initial-state shift, against its own site in the perfect crystal (or, if it's on none, the mean of the sites), in eV", "methods_and_checks": ["Each is a ΔSCF shift in VASP, with a whole core hole, on r²SCAN's structure in a cell of 144 sites, and is positive for a higher binding energy. A small v is a vacancy. This method missed its lab check: r²SCAN's shifts of hosts' atoms were a mean 56% off those measured for the same bonds at surfaces, at interfaces and in films, mostly too large at charged defects and too small at neutral ones, and its shifts of guests were 89% off. That of Si–H in silicon had the wrong sign, and no metal's line was checked. In our tests on a few gas molecules, this PAW file for Hf, with its frozen core, made Hf 4f shifts from the HfO₂ molecule's line about 0.3 eV (19%) larger than all-electron ΔSCF's in PySCF."], "members": [{"member": "C_O–Ti_Hf(-2)", "note": "The Hf is on or near a site of its own, 2.2 Å from the nearest part of the defect, and has 6 O at 2.06 to 2.27 Å and 1 C at 2.17 Å. The site of O that holds C is of kind 1 of 2, which has 4 Hf at 2.14 to 2.25 Å in the perfect crystal.", "r²SCAN": -1.23, "HSE06": -1.27, "PBEsol": -1.14}, {"member": "F_O–Ti_Hf(+1)", "note": "The Hf is on or near a site of its own, 2.2 Å from the nearest part of the defect, and has 6 O at 2.03 to 2.21 Å and 1 F at 2.18 Å. The site of O that holds F is of kind 2 of 2, which has 3 Hf at 2.04 to 2.14 Å in the perfect crystal.", "r²SCAN": 0.51, "HSE06": 0.54, "PBEsol": 0.49}, {"member": "N_O–Ti_Hf(-1)", "note": "The Hf is on or near a site of its own, 2.2 Å from the nearest part of the defect, and has 6 O at 2.04 to 2.25 Å and 1 N at 2.16 Å. The site of O that holds N is of kind 1 of 2, which has 4 Hf at 2.14 to 2.25 Å in the perfect crystal.", "r²SCAN": -0.59, "HSE06": -0.61, "PBEsol": -0.55}, {"member": "S_O–Ti_Hf(0)", "note": "The Hf is on or near a site of its own, 2.5 Å from the nearest part of the defect, and has 6 O at 2.02 to 2.26 Å and 1 S at 2.48 Å. The site of O that holds S is of kind 1 of 2, which has 4 Hf at 2.14 to 2.25 Å in the perfect crystal.", "r²SCAN": -0.38, "HSE06": -0.39, "PBEsol": -0.36}], "agreement": {"margin": 0.1, "all methods": {"on_each_member's_sign": {"agree": 4, "disagree": 0}, "on_each_pair's_order": {"agree": 6, "disagree": 0}}, "HSE06 against r²SCAN": {"on_each_member's_sign": {"agree": 4, "disagree": 0}, "on_each_pair's_order": {"agree": 6, "disagree": 0}, "mean_difference": -0.01, "mean_absolute_difference_as_percent_of_the_mean_size": 3.7, "mean_absolute_difference_in_changes_between_members_as_percent_of_their_mean_size": 4.1}, "PBEsol against r²SCAN": {"on_each_member's_sign": {"agree": 4, "disagree": 0}, "on_each_pair's_order": {"agree": 6, "disagree": 0}, "mean_difference": 0.0325, "mean_absolute_difference_as_percent_of_the_mean_size": 6.3, "mean_absolute_difference_in_changes_between_members_as_percent_of_their_mean_size": 6.4}}}]}